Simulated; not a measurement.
{"material": "amorphous Si₃₅Al₂₃Sc₂₃Y₁₉ oxynitride with 7% N", "family": "silicate, aluminate and oxynitride glasses", "design": {"Al": 23, "Mg": 0, "Sr": 0, "La": 0, "Y": 19, "Sc": 23, "Ta": 0, "Ti": 0, "nitrogen": 7}, "nominal_atomic_percent": {"Si": 13.37, "Al": 8.78, "Sc": 8.78, "Y": 7.26, "O": 57.48, "N": 4.33}, "method": "One small cell of this glass, which a learned potential quenched from the melt. r²SCAN in the DFT code relaxed the atoms without spin, in a cell whose volume the potential had set, and HSE06 was run on the result. A gap lies between a cell's highest filled and lowest empty levels at Γ, so tail and defect states count. The formation energy is from the elements' crystals and O₂ and N₂ molecules, with no correction. The quench is many orders of magnitude faster than any real melt's, and the glass has no hydrogen or pores, so a deposited film may be denser or lighter. This composition may crystallise, unmix or lose nitrogen when it is really melted.", "check_against_measurements": "None of these values has been checked against measurements.", "atoms_in_the_cell": {"Al": 7, "N": 4, "O": 46, "Sc": 7, "Si": 11, "Y": 6}, "shows_crystalline_order": false, "formation_energy_ev_per_atom": -3.156, "r2scan_gap_ev": 3.828, "hse06_gap_ev": 4.834, "relaxation": {"converged": true, "steps": 7, "energy_change_ev": -0.126, "largest_force_left_ev_per_angstrom": 0.061}, "structure_from_the_learned_potential": {"cubic_cell_side_angstrom": 10.107, "positions_angstrom": {"Al": [[7.237, 2.858, 8.924], [9.776, 2.612, 2.211], [8.893, 5.043, 0.631], [4.142, 1.593, 8.908], [7.317, 7.027, 5.416], [3.466, 3.876, 4.657], [4.019, 1.603, 5.618]], "N": [[0.082, 0.203, 5.607], [0.441, 5.872, 3.866], [9.01, 4.232, 2.223], [7.486, 4.55, 9.664]], "O": [[1.592, 7.979, 8.787], [6.018, 8.385, 2.958], [0.324, 0.007, 9.357], [4.357, 0.957, 7.266], [0.287, 5.119, 6.542], [0.378, 2.313, 0.594], [7.746, 3.102, 7.274], [0.187, 2.313, 8.081], [1.784, 5.374, 1.489], [2.188, 0.314, 2.462], [4.82, 3.327, 5.784], [5.235, 4.65, 8.235], [7.554, 8.707, 0.532], [2.503, 2.651, 5.876], [6.198, 6.874, 9.399], [3.512, 7.514, 0.198], [5.714, 2.181, 9.556], [8.835, 3.84, 4.835], [5.103, 5.053, 0.808], [4.122, 0.186, 9.961], [5.743, 7.845, 5.456], [7.44, 0.428, 4.59], [4.206, 4.698, 3.316], [4.525, 10.005, 5.009], [3.926, 7.678, 7.648], [1.225, 7.549, 5.848], [2.644, 5.51, 8.713], [8.343, 8.39, 5.874], [2.979, 2.87, 8.795], [8.191, 1.501, 9.598], [1.056, 2.52, 3.337], [3.665, 2.162, 3.77], [10.089, 4.839, 9.472], [6.577, 2.82, 3.771], [2.667, 5.24, 5.529], [6.129, 1.02, 2.089], [6.586, 9.241, 8.393], [3.578, 7.948, 3.748], [2.977, 2.711, 1.404], [1.479, 7.819, 2.13], [8.648, 1.368, 2.554], [7.838, 6.229, 3.857], [8.634, 7.356, 8.454], [9.26, 8.888, 3.486], [7.351, 5.656, 6.442], [9.364, 6.651, 1.429]], "Sc": [[6.869, 3.808, 5.669], [3.505, 4.215, 7.4], [5.046, 9.109, 7.051], [8.832, 5.176, 7.852], [6.285, 0.296, 0.199], [1.733, 3.972, 10.016], [7.922, 7.928, 2.373]], "Si": [[5.947, 5.275, 9.529], [2.422, 1.897, 2.692], [7.324, 7.987, 9.167], [4.983, 8.62, 4.191], [9.016, 5.001, 3.708], [2.965, 7.105, 8.811], [1.175, 5.962, 5.466], [7.218, 1.409, 3.269], [9.836, 1.517, 9.391], [0.718, 6.381, 2.206], [8.81, 9.648, 4.892]], "Y": [[5.094, 3.166, 1.99], [0.073, 8.735, 7.466], [2.161, 9.326, 0.444], [3.762, 6.421, 2.06], [0.297, 2.492, 5.947], [1.489, 8.952, 4.057]]}}, "structure_relaxed_by_dft": {"cubic_cell_side_angstrom": 10.107, "positions_angstrom": {"Al": [[7.246, 2.847, 8.931], [9.813, 2.619, 2.217], [8.891, 5.012, 0.641], [4.13, 1.611, 8.884], [7.307, 6.999, 5.431], [3.436, 3.863, 4.647], [4.017, 1.6, 5.612]], "N": [[0.065, 0.184, 5.583], [0.406, 5.87, 3.865], [8.957, 4.198, 2.233], [7.482, 4.547, 9.663]], "O": [[1.586, 7.978, 8.78], [6.007, 8.364, 2.956], [0.347, 0.032, 9.308], [4.336, 0.93, 7.255], [0.254, 5.255, 6.57], [0.402, 2.311, 0.592], [7.752, 3.107, 7.278], [0.167, 2.362, 8.072], [1.771, 5.368, 1.504], [2.187, 0.344, 2.445], [4.796, 3.334, 5.799], [5.252, 4.657, 8.218], [7.535, 8.716, 0.532], [2.478, 2.608, 5.838], [6.174, 6.876, 9.421], [3.499, 7.542, 0.205], [5.72, 2.151, 9.514], [8.837, 3.85, 4.879], [5.089, 5.059, 0.807], [4.099, 0.201, 9.94], [5.738, 7.843, 5.461], [7.414, 0.364, 4.581], [4.21, 4.706, 3.327], [4.517, 9.996, 4.994], [3.919, 7.683, 7.659], [1.281, 7.586, 5.796], [2.657, 5.525, 8.731], [8.365, 8.346, 5.858], [2.983, 2.902, 8.744], [8.213, 1.514, 9.607], [1.128, 2.604, 3.297], [3.698, 2.157, 3.751], [10.1, 4.826, 9.496], [6.592, 2.785, 3.825], [2.629, 5.22, 5.52], [6.232, 1.045, 2.064], [6.58, 9.233, 8.386], [3.575, 7.936, 3.756], [3.043, 2.714, 1.367], [1.477, 7.813, 2.146], [8.748, 1.377, 2.704], [7.802, 6.214, 3.853], [8.614, 7.343, 8.472], [9.244, 8.847, 3.469], [7.334, 5.639, 6.468], [9.353, 6.637, 1.43]], "Sc": [[6.858, 3.802, 5.712], [3.522, 4.272, 7.4], [5.04, 9.099, 7.052], [8.828, 5.157, 7.859], [6.223, 0.286, 0.203], [1.758, 3.993, 10.009], [7.91, 7.888, 2.366]], "Si": [[5.945, 5.272, 9.533], [2.464, 1.923, 2.658], [7.308, 7.988, 9.175], [4.978, 8.602, 4.195], [8.993, 4.98, 3.72], [2.958, 7.12, 8.825], [1.167, 5.994, 5.453], [7.266, 1.407, 3.298], [9.85, 1.537, 9.381], [0.705, 6.378, 2.217], [8.802, 9.611, 4.876]], "Y": [[5.152, 3.2, 2.041], [0.06, 8.692, 7.444], [2.132, 9.337, 0.436], [3.753, 6.433, 2.071], [0.28, 2.455, 5.932], [1.488, 8.982, 4.041]]}}, "run_times": ["a learned potential's quench at 7 K/ps in LAMMPS, 4 melts to a run, 4 runs (398 atoms): 4,810 to 4,931 s each on 4 vCPUs (AMD EPYC).", "a learned potential's quench of 6 small cells in LAMMPS (81 atoms): 224 s on 4 vCPUs (AMD EPYC).", "r²SCAN relaxation, 6 runs (79 to 81 atoms): 22 to 122 s each on 16 vCPUs (AMD EPYC, Intel Xeon).", "r²SCAN single point, 6 runs (79 to 81 atoms): 7 to 13 s each on 16 vCPUs (AMD EPYC, Intel Xeon).", "HSE06 single point, 6 runs (79 to 81 atoms): 15 to 28 s each on 16 vCPUs (AMD EPYC, Intel Xeon)."]}